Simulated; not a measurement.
{"series": "Diffusion of O along the Σ19 (116)[1-10] symmetric tilt boundary of metals", "what_changes": "the host", "about": "These values are gathered from the members' own records, and the series may have further members that aren't given here. A pair of members is compared in the methods that have both. The methods disagree on it if two put it in opposite orders, each by more than any stated margin, and it's otherwise too close to tell if one is within that margin. Signs are counted likewise. A percentage is null where the mean size is within the margin. Agreement between methods doesn't show that they're right.", "quantities": [{"quantity": "activation energy in the easiest direction, in eV", "methods_and_checks": ["r²SCAN forms and saddles in the DFT code, from a learned potential's search, with the other methods as single points on those structures, scaled to their own lattices. They're at 0 K, with one defect in a small periodic cell. Each activation energy counts from the lowest state in its own cell, so a boundary that binds the mover can have a higher one than the crystal and still carry more. H, B, C, N and O were made to travel only as interstitials. This sort missed its lab check, of activation energies in metals. Differences between guests in one metal were off by 0.41 eV, or 148% of their measured size. Differences between metals' self-diffusion were off by 0.50 eV, or 54% of their measured size. Most guests' measurements are of the triple product, which includes segregation, and were compared with the route's top over the guest in the perfect crystal. The median of three of our higher-energy boundaries stood for a polycrystal. Each was taken in its easiest direction, though a real polycrystal needs the harder ones too."], "members": [{"member": "Mo (bcc)", "r²SCAN": 0.78, "PBEsol": 0.69, "RPBE": 0.69}, {"member": "W (bcc)", "r²SCAN": 1.12, "PBEsol": 0.97, "RPBE": 0.95}], "agreement": {"margin": 0.05, "all methods": {"on_each_member's_sign": {"agree": 2, "disagree": 0}, "on_each_pair's_order": {"agree": 1, "disagree": 0}}, "PBEsol against r²SCAN": {"on_each_member's_sign": {"agree": 2, "disagree": 0}, "on_each_pair's_order": {"agree": 1, "disagree": 0}, "mean_difference": -0.12, "mean_absolute_difference_as_percent_of_the_mean_size": 12.6, "mean_absolute_difference_in_changes_between_members_as_percent_of_their_mean_size": 17.6}, "RPBE against r²SCAN": {"on_each_member's_sign": {"agree": 2, "disagree": 0}, "on_each_pair's_order": {"agree": 1, "disagree": 0}, "mean_difference": -0.13, "mean_absolute_difference_as_percent_of_the_mean_size": 13.7, "mean_absolute_difference_in_changes_between_members_as_percent_of_their_mean_size": 23.5}}}, {"quantity": "segregation energy of the lowest state, in eV (negative where it's bound)", "methods_and_checks": ["r²SCAN forms and saddles in the DFT code, from a learned potential's search, with the other methods as single points on those structures, scaled to their own lattices. They're at 0 K, with one defect in a small periodic cell. Each activation energy counts from the lowest state in its own cell, so a boundary that binds the mover can have a higher one than the crystal and still carry more. H, B, C, N and O were made to travel only as interstitials. This sort missed its lab check, of activation energies in metals. Differences between guests in one metal were off by 0.41 eV, or 148% of their measured size. Differences between metals' self-diffusion were off by 0.50 eV, or 54% of their measured size. Most guests' measurements are of the triple product, which includes segregation, and were compared with the route's top over the guest in the perfect crystal. The median of three of our higher-energy boundaries stood for a polycrystal. Each was taken in its easiest direction, though a real polycrystal needs the harder ones too."], "members": [{"member": "Mo (bcc)", "note": "For O as an interstitial, in the perfect crystal: its path is nearly flat, and in r²SCAN, PBEsol and RPBE the point that the search took for its top lies under its lowest form, so the energies count from that point, and the barrier is the size of their difference.", "r²SCAN": -2.73, "PBEsol": -2.64, "RPBE": -2.53}, {"member": "W (bcc)", "r²SCAN": -3.62, "PBEsol": -3.42, "RPBE": -3.33}], "agreement": {"margin": 0.05, "all methods": {"on_each_member's_sign": {"agree": 2, "disagree": 0}, "on_each_pair's_order": {"agree": 1, "disagree": 0}}, "PBEsol against r²SCAN": {"on_each_member's_sign": {"agree": 2, "disagree": 0}, "on_each_pair's_order": {"agree": 1, "disagree": 0}, "mean_difference": 0.145, "mean_absolute_difference_as_percent_of_the_mean_size": 4.6, "mean_absolute_difference_in_changes_between_members_as_percent_of_their_mean_size": 12.4}, "RPBE against r²SCAN": {"on_each_member's_sign": {"agree": 2, "disagree": 0}, "on_each_pair's_order": {"agree": 1, "disagree": 0}, "mean_difference": 0.245, "mean_absolute_difference_as_percent_of_the_mean_size": 7.7, "mean_absolute_difference_in_changes_between_members_as_percent_of_their_mean_size": 10.1}}}, {"quantity": "activation energy in the easiest direction less the perfect crystal's, in eV", "methods_and_checks": ["r²SCAN forms and saddles in the DFT code, from a learned potential's search, with the other methods as single points on those structures, scaled to their own lattices. They're at 0 K, with one defect in a small periodic cell. Each activation energy counts from the lowest state in its own cell, so a boundary that binds the mover can have a higher one than the crystal and still carry more. H, B, C, N and O were made to travel only as interstitials. This sort missed its lab check, of activation energies in metals. Differences between guests in one metal were off by 0.41 eV, or 148% of their measured size. Differences between metals' self-diffusion were off by 0.50 eV, or 54% of their measured size. Most guests' measurements are of the triple product, which includes segregation, and were compared with the route's top over the guest in the perfect crystal. The median of three of our higher-energy boundaries stood for a polycrystal. Each was taken in its easiest direction, though a real polycrystal needs the harder ones too."], "members": [{"member": "Mo (bcc)", "note": "For O as an interstitial, in the perfect crystal: its path is nearly flat, and in r²SCAN, PBEsol and RPBE the point that the search took for its top lies under its lowest form, so the energies count from that point, and the barrier is the size of their difference.", "r²SCAN": 0.75, "PBEsol": 0.62, "RPBE": 0.59}, {"member": "W (bcc)", "r²SCAN": 0.95, "PBEsol": 0.76, "RPBE": 0.75}], "agreement": {"margin": 0.05, "all methods": {"on_each_member's_sign": {"agree": 2, "disagree": 0}, "on_each_pair's_order": {"agree": 1, "disagree": 0}}, "PBEsol against r²SCAN": {"on_each_member's_sign": {"agree": 2, "disagree": 0}, "on_each_pair's_order": {"agree": 1, "disagree": 0}, "mean_difference": -0.16, "mean_absolute_difference_as_percent_of_the_mean_size": 18.8, "mean_absolute_difference_in_changes_between_members_as_percent_of_their_mean_size": 30.0}, "RPBE against r²SCAN": {"on_each_member's_sign": {"agree": 2, "disagree": 0}, "on_each_pair's_order": {"agree": 1, "disagree": 0}, "mean_difference": -0.18, "mean_absolute_difference_as_percent_of_the_mean_size": 21.2, "mean_absolute_difference_in_changes_between_members_as_percent_of_their_mean_size": 20.0}}}, {"quantity": "activation energy of that mover's dilute flux in the easiest direction less the perfect crystal's, in eV (with the segregation energy counted)", "methods_and_checks": ["r²SCAN forms and saddles in the DFT code, from a learned potential's search, with the other methods as single points on those structures, scaled to their own lattices. They're at 0 K, with one defect in a small periodic cell. Each activation energy counts from the lowest state in its own cell, so a boundary that binds the mover can have a higher one than the crystal and still carry more. H, B, C, N and O were made to travel only as interstitials. This sort missed its lab check, of activation energies in metals. Differences between guests in one metal were off by 0.41 eV, or 148% of their measured size. Differences between metals' self-diffusion were off by 0.50 eV, or 54% of their measured size. Most guests' measurements are of the triple product, which includes segregation, and were compared with the route's top over the guest in the perfect crystal. The median of three of our higher-energy boundaries stood for a polycrystal. Each was taken in its easiest direction, though a real polycrystal needs the harder ones too."], "members": [{"member": "Mo (bcc)", "note": "For O as an interstitial, in the perfect crystal: its path is nearly flat, and in r²SCAN, PBEsol and RPBE the point that the search took for its top lies under its lowest form, so the energies count from that point, and the barrier is the size of their difference.", "r²SCAN": -1.98, "PBEsol": -2.02, "RPBE": -1.95}, {"member": "W (bcc)", "r²SCAN": -2.66, "PBEsol": -2.65, "RPBE": -2.58}], "agreement": {"margin": 0.05, "all methods": {"on_each_member's_sign": {"agree": 2, "disagree": 0}, "on_each_pair's_order": {"agree": 1, "disagree": 0}}, "PBEsol against r²SCAN": {"on_each_member's_sign": {"agree": 2, "disagree": 0}, "on_each_pair's_order": {"agree": 1, "disagree": 0}, "mean_difference": -0.015, "mean_absolute_difference_as_percent_of_the_mean_size": 1.1, "mean_absolute_difference_in_changes_between_members_as_percent_of_their_mean_size": 7.4}, "RPBE against r²SCAN": {"on_each_member's_sign": {"agree": 2, "disagree": 0}, "on_each_pair's_order": {"agree": 1, "disagree": 0}, "mean_difference": 0.055, "mean_absolute_difference_as_percent_of_the_mean_size": 2.4, "mean_absolute_difference_in_changes_between_members_as_percent_of_their_mean_size": 7.4}}}]}